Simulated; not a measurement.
{"reaction": "B(CH3)2(OH) + H2O → B(CH3)(OH)2 + CH4", "what": "Protolysis in the gas: the OH of H2O takes the place of CH3 on B, and that leaves with its H.", "about": "One reaction of two uncharged molecules in the gas. The first is a precursor for atomic layer or chemical vapour deposition, a fragment of one or the product of its earlier exchanges, and the other a co-reactant, etchant, by-product or radical that it may meet. Such reactions run where doses overlap, and are only analogues of those on a surface. The reaction was listed by rule, so the same pair may react faster in another way, and its molecules may never have been made. Each is taken as a monomer, though some, such as BH3 and many of Al's, dimerise. Formulas show which atoms are joined, and no multiple bonds.", "method": {"program": "PySCF 2.15.1, in Gaussian basis sets with density fitting. Elements beyond Kr have scalar-relativistic core potentials, and lighter ones no relativity.", "search": "The learned potential OrbMol-v2 searched each molecule's shapes, conformers and spins. It sought the path from random guesses with the bonds half made, and by drawing the free molecules together, and followed each saddle down on both sides. Isomers of one complex are taken to interconvert freely.", "structures": "The lowest few forms of each molecule and the lowest path's saddles were relaxed in ωB97X-D3(BJ), in def2-TZVP with def2-SVP on C and H. So were that path's intermediates, and the reactants' complex and the deepest one where the potential binds them by over 34 kJ/mol, in one whole spin. That functional also gave the harmonic vibrations (by finite differences), the dipoles, the Mayer bond orders and the Hirshfeld charges, whose free atoms are spherical, spin-restricted Hartree–Fock ones.", "energies": "Single points on those structures in def2-TZVPD, with no counterpoise correction. ωB97M-V is the main method, and each molecule has the spin that is lowest in it. Open shells are unrestricted, and so is a singlet saddle, pair's complex or molecule with a partly filled d shell, where ωB97X-D3(BJ) finds that lower. Those states were tested for stability only in that functional, from which the others start. The d⁰ molecules of Cr, Ru and Os were tested too, unless a doubt says otherwise, but are taken as open shells only where all four functionals prefer that by 8 kJ/mol or more, since exact exchange favours it. Other singlet molecules are restricted and untested. r²SCAN has no exact exchange, and usually puts barriers too low. Spin–orbit coupling is left out, but for the levels of free O, OH and halogen atoms, which are from separate first-order PBE0 runs in our DFT code.", "CCSD(T)": "On restricted Hartree–Fock orbitals with a frozen core, in def2-TZVPP, plus MP2's change on going to def2-QZVPP. It isn't extrapolated to a complete basis. Transition metals' outer s and p shells, and the d shells of Ga to Br and In to I, are correlated in these valence bases with no counterpoise correction, which overbinds their saddles and complexes (by up to 26 kJ/mol, or 39%, in a few tests in MP2).", "thermal_terms": "Ideal gases at 1 bar, of rigid rotors with unscaled harmonic vibrations, each in one conformer. The entropy of modes under about 100 cm⁻¹ is damped by Grimme's formula. All the methods share these terms.", "rates": "Transition-state theory from the free reactants over each saddle, with Eckart's tunnelling. That is in series with their meeting, as hard spheres 5 Å across, and with the products' parting, by detailed balance with such a meeting (or for a single product, with its falling apart at kT/h). They're forward rates, in the limit of high pressure, with any complex in a steady state. An error of 10 kJ/mol changes one eightfold at 300 °C. The shared entropies' error can be tenfold too, and isn't in the spread."}, "known_errors": ["Against measurements on small molecules, ωB97M-V missed three of our five marks. Its reaction enthalpies are off by 7 kJ/mol on average (8%) in 27 cases with no transition metal, which passed, and by 20 (24%) in 14 with one, which missed. Its 16 rates of abstraction are off threefold on average, which passed. Its 12 other rates are off twentyfold, and their changes between like cases by 106%, which missed. The worst are its only two of transition metals: Ti(NMe2)4 with NH3 is ten million times too slow, for no known reason, and Fe(CO)4 with H2, which changes spin, 20,000 times too fast. Its 20 activation energies are off by 7 kJ/mol (42%), which missed. In that order CCSD(T), which lacks that Ti case, is off by 6%, 16%, elevenfold, eightfold and 21%. Four more cases have no calculated rate. Nearly all the rates are of silanes and germanes, and none is of Mo, W, Ru, Rh or Ir, nor of an exchange between centres, a silylation, an addition to an oxo or a transfer of O.", "In 47 random cases with a rate, most of them small, a separate search from other random starts gave one over ten times higher in 1 (2%), by 300,000 times, and over ten times lower in 2.", "DFT refines only the potential's lowest saddle for a stage, unless that fails. "], "molecules": {"B(CH3)2(OH)": {"spin": "singlet", "reacting_bonds": ["B–C 1.58 Å, order 1.18"], "charges_e": ["B +0.23"], "dipole_D": 1.45, "symmetry_number": 1}, "H2O": {"spin": "singlet", "reacting_bonds": ["H–O 0.96 Å, order 1.00"], "dipole_D": 2.05, "symmetry_number": 2}, "B(CH3)(OH)2": {"spin": "singlet", "reacting_bonds": ["B–O 1.38 Å, order 1.41"], "charges_e": ["B +0.26"], "dipole_D": 1.54, "symmetry_number": 1}, "CH4": {"spin": "singlet", "reacting_bonds": ["H–C 1.10 Å, order 1.00"], "dipole_D": 0.0, "symmetry_number": 12}}, "reaction_enthalpy_at_298_K_kJ_mol": {"ωB97M-V": -130.4, "PW6B95-D3(BJ)": -134.5, "PBE0-D3(BJ)": -127.1, "r²SCAN-D4": -133.9, "CCSD(T)": -129.7, "range": "7.4 kJ/mol, 6% of their mean size", "signs": "agree"}, "of_which_zero_point_kJ_mol": 5.1, "reaction_entropy_at_298_K_J_mol_K": -16.4, "ωB97M-V_reaction_free_energy_at_1_bar_kJ_mol": {"100 °C": -124.4, "200 °C": -122.8, "300 °C": -121.1, "400 °C": -119.4}, "paths": [{"whole_spin": "singlet", "tries": 264, "path": "The lowest found. A lower one may exist.", "stages": [{"saddle_between": "the reactants' complex and the products' complex, by descents in DFT", "imaginary_mode_cm-1": "1397i", "enthalpy_over_the_free_reactants_at_298_K_kJ_mol": {"ωB97M-V": 120.8, "PW6B95-D3(BJ)": 121.1, "PBE0-D3(BJ)": 110.2, "r²SCAN-D4": 104.5, "CCSD(T)": 128.1, "range": "23.6 kJ/mol, 20% of their mean size", "signs": "agree"}, "of_which_zero_point_kJ_mol": 0.2, "entropy_at_298_K_J_mol_K": -156.8, "parting": ["B–C 1.83 Å, order 0.71", "H–O 1.22 Å, order 0.47"], "forming": ["B–O 1.61 Å, order 0.75", "H–C 1.40 Å, order 0.39"], "other_bonds_between_the_two": ["B–H 1.46 Å, order 0.18"], "charge_on_the_first_reactants_atoms_e": -0.08, "structure_Å": "C 0.00 0.00 0.00; H 0.01 -0.93 -0.59; H -0.06 0.88 -0.66; H 0.97 0.07 0.51; B -0.85 0.01 1.61; C -0.51 -1.32 2.42; H -0.71 -2.22 1.83; H 0.54 -1.35 2.74; H -1.14 -1.38 3.32; O -0.67 1.29 2.19; H -0.30 1.24 3.07; O -2.34 -0.05 1.00; H -1.37 0.03 0.25; H -2.71 0.84 1.12"}]}], "rates": {"°C": [100, 200, 300, 400], "log10_rate_constant_cm3_per_molecule_and_s": {"ωB97M-V": [-30.8, -27.2, -24.8, -23.1], "PW6B95-D3(BJ)": [-30.8, -27.3, -24.9, -23.1], "PBE0-D3(BJ)": [-29.3, -26.1, -23.9, -22.3], "r²SCAN-D4": [-28.5, -25.4, -23.3, -21.8], "CCSD(T)": [-31.8, -28.0, -25.5, -23.6], "range": [3.3, 2.6, 2.2, 1.8]}, "ωB97M-V_log10_chance_per_collision": [-21.5, -18.1, -15.7, -14.0], "ωB97M-V_limited_at_300_°C_by": "a saddle", "ωB97M-V_tunnelling_factor_at_the_highest_saddle": [5.0, 2.4, 1.8, 1.5]}, "run_times": ["search over shapes, conformers and spins, with the learned potential OrbMol-v2, 4 runs (3 to 11 atoms): 9 to 23 s each on 4 vCPUs (AMD EPYC, Intel Xeon).", "ωB97X-D3(BJ) relaxations and vibrations, and single points in four functionals, in PySCF, 4 runs (3 to 11 atoms): 15 to 165 s each on 4 vCPUs (AMD EPYC).", "search for a reaction's path, with the learned potential OrbMol-v2, 2 runs (14 atoms): 475 to 500 s each on 16 vCPUs (AMD EPYC).", "ωB97X-D3(BJ) saddle search and vibrations, and single points in four functionals, in PySCF (14 atoms): 742 s on 8 vCPUs (AMD EPYC).", "CCSD(T) in a triple-zeta basis, and MP2 in that and a quadruple-zeta one, in PySCF, 3 runs (9 to 14 atoms): 154 to 755 s each on 8 vCPUs (AMD EPYC, Intel Xeon).", "CCSD(T) in a triple-zeta basis, and MP2 in that and a quadruple-zeta one, in PySCF, 2 runs (3 to 5 atoms): 5 to 7 s each on 4 vCPUs (AMD EPYC)."]}